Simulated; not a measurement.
{"material": "F-43m SiC(110) on Ia-3 Lu₂O₃(110)", "family": "junctions of semiconductors and insulators", "design": {"substrate": "Lu2O3", "film": "SiC", "fit": 1}, "method": "One abrupt interface between two stoichiometric slabs in vacuum, at 0 K, with the film strained to the substrate. Indices are on the axes of each space group's standard setting. Each crystal was relaxed beforehand in r²SCAN+rVV10 in VASP. The learned potential PET-MAD ranked its faces and endings, and with D3 chose the arrangement, and but for magnetic metals and some other magnets set the film's thinning and inner displacements and each slab's far face, which DFT holds as they are. r²SCAN+rVV10 in our DFT code (PAW, 480 eV, dipole correction) relaxed up to 6 Å on each side of the interface, and the same atoms of each slab alone, for up to three pairs of endings. The values are those of the pair with the highest work of separation less the cost of its two cuts, which is the potential's less what the bare slabs gain in DFT. Band edges are those of the unstrained bulk crystals in HSE06, plus any spin–orbit shift from r²SCAN in VASP, lined up by the atoms' potentials in each slab's middle, and followed to the interface along any field there.", "check_against_measurements": {"summary": "The valence offsets were compared with published measurements on 103 pairs, whatever face was measured, and the conduction offsets on 40, many of them derived from measured gaps. They were 0.91 and 0.93 eV off (root mean square). Half of the valence offsets were within 0.38 eV, but 19 missed by over 1 eV, and the worst by 3.9 eV. Sorted afterwards, those with a face that is said to be made neutral by a partly filled plane, or with a warning of a field, did no better than predicting no change, and those with a gap of over 6 eV were about 1.2 eV off. The work and the dipole are unchecked. About a fifth of the library was added after this comparison: most of its magnets, ordered alloys and semimetals, every crystal of over 24 atoms, and those with Pr, Nd or a noble gas.", "properties": {"valence offset": {"bar": "missed, with a mean error in a change of 0.92 eV, against a bar of 0.35 and 1.76 for predicting no change", "least_change_taken_as_resolved": "0.95 eV"}, "conduction offset": {"bar": "missed, with a mean error in a change of 0.70 eV, against a bar of 0.35 and 1.42 for predicting no change", "least_change_taken_as_resolved": "0.95 eV"}}}, "warnings": ["The 4f electrons of Lu are held in the core, as for a trivalent atom, by pslibrary's PAW files with an added f projector that was set by agreement with VASP.", "Only those faces of Lu₂O₃ that have small cells were tried, so it may have one of lower energy.", "Nothing tests how far the two crystals would react in time, or whether this interface could be grown. Other faces, endings or oxygen contents can give very different values."], "caution": "Some of these results are doubtful; see the notes after them.", "substrate": {"formula": "Lu2O3", "space_group": "Ia-3", "face": "(110)", "cells_in_the_ending": 1, "outer_planes_before_relaxing": "LuO₃, Lu₃O₂ at 0.4 Å, O at 0.6 Å, Lu₃O₃ at 2.0 Å", "on_the_relaxed_bare_face": "each element's outermost atom lies at a depth of 0.0 Å for O and 0.2 Å for Lu", "hse06_gap_eV": 5.72, "r2scan_rvv10_gap_without_spin_orbit_coupling_eV": 4.64, "spin_orbit_coupling_included": true, "bare_ionisation_energy_eV": 6.21, "bare_electron_affinity_eV": 0.5}, "film": {"formula": "SiC", "space_group": "F-43m", "face": "(110)", "cells_in_the_ending": 1, "outer_planes_before_relaxing": "SiC, SiC at 1.5 Å", "on_the_relaxed_bare_face": "each element's outermost atom lies at a depth of 0.0 Å for C and 0.3 Å for Si", "note": "The lattice lengths are the unstrained crystal's, and the bare levels the strained film's.", "hse06_gap_eV": 2.22, "r2scan_rvv10_gap_without_spin_orbit_coupling_eV": 1.68, "spin_orbit_coupling_included": false, "bare_ionisation_energy_eV": 6.44, "bare_electron_affinity_eV": 4.21}, "fit": "6 cells of SiC(110) on 1 of Lu₂O₃(110), with [1-10] along [1-1-1], in 74.1 Å² and 244 atoms; the film is strained by −3.9% and −3.9% in the plane and +1.5% along its normal", "values": {"valence_offset_eV": 2.36, "conduction_offset_eV": -1.13, "work_of_separation_J_per_m2": 1.96, "shortest_distance_across_A": 1.67, "interface_dipole_eV": 2.59, "alignment": "straddling (type I), with the lower conduction edge in SiC and the higher valence edge in SiC"}, "standard_errors": {"valence_offset_eV": 0.25, "conduction_offset_eV": 0.25, "interface_dipole_eV": 0.15, "shortest_distance_across_A": 0.02}, "definitions": {"valence_offset_eV": "The film's valence edge less the substrate's.", "conduction_offset_eV": "The film's conduction edge less the substrate's.", "work_of_separation_J_per_m2": "The energy to part the interface into two relaxed slabs, with the film still strained.", "shortest_distance_across_A": "The shortest distance between an atom of the substrate and one of the film.", "interface_dipole_eV": "How far joining raises the film's levels against the substrate's, from where a common vacuum level puts them.", "standard_errors": "Rough allowances for tied endings, a field in a slab, charge in r²SCAN's bands or a semimetal's gap on the k-mesh. They aren't statistical, and leave out the method's own error."}, "search": ["the learned potential PET-MAD, with D3's dispersion, relaxed 64 placings of 2 pairs of endings, and has a work of separation of 2.11 J/m² for this one", "Lu₂O₃ ends, before relaxing and in one cell of its face, in LuO₃, Lu₃O₂ at 0.4 Å, O at 0.6 Å, Lu₃O₃ at 2.0 Å", "SiC ends, before relaxing and in one cell of its face, in SiC, SiC at 1.5 Å"], "other_endings": ["in the same DFT with Lu₂O₃ ending in Lu₃O₃, LuO₃ at 0.4 Å, LuO₃ at 1.8 Å, Lu₃O₂ at 2.2 Å, which ranks 0.00 J/m² behind: valence offset +1.86 eV, conduction offset −1.64 eV, dipole +2.29 eV and work of separation 1.96 J/m², with a bare ionisation energy of 6.00 eV for Lu₂O₃ and Si–O nearest across (its joined cell's furthest atom, of O, moved 0.96 Å)", "another pair of endings ties with the first, in this ranking or in the potential's alone, so its values could have come first"], "bonding": "shortest distance across 1.67 Å (Si–O, the film's atom first); contacts within 1.17 times their covalent radii and 0.7 Å of both atoms' shortest: Si–O 4.0 per nm² at 1.67–1.73 Å, C–Lu 5.4 per nm² at 2.31–2.66 Å, Si–Lu 2.7 per nm² at 2.89–2.97 Å", "structure": {"cell_A": [[8.868, 0.0, 0.0], [-2.956, 8.36, 0.0], [0.0, 0.0, 50.4]], "symbols": "Lu O O O Lu Lu O O O Lu O Lu O O Lu Lu O O Lu O Lu O O O Lu Lu O O O Lu O Lu O O Lu Lu O O Lu O Lu O O O Lu Lu O O O Lu O Lu O O Lu Lu O O Lu O Lu O O O Lu Lu O O O Lu O Lu O O Lu Lu O O Lu O Lu O O O Lu Lu O O O Lu O Lu O O Lu Lu O O Lu O Si C Si C Si C Si C Si C Si C Si C Si C Si C Si C Si C Si C Si C Si C Si C Si C Si C Si C Si C Si C Si C Si C Si C Si C Si C Si C Si C Si C Si C Si C Si C Si C Si C Si C Si C Si C Si C Si C Si C Si C Si C Si C Si C Si C Si C Si C Si C Si C Si C Si C Si C Si C Si C Si C Si C Si C Si C Si C Si C Si C Si C Si C Si C Si C Si C Si C Si C Si C Si C Si C Si C Si C", "substrate_atoms": 100, "positions_from_the_learned_potential_A": [[1.67, 4.94, 7.37], [5.23, 7.74, 7.3], [4.97, 0.75, 7.3], [3.8, 4.96, 7.38], [4.21, 2.81, 7.56], [-1.71, 7.02, 7.58], [6.28, 3.16, 7.69], [1.95, 2.93, 7.64], [-0.44, 5.33, 7.47], [7.05, 1.13, 7.74], [-0.74, 8.27, 8.91], [4.24, 6.38, 8.88], [1.95, 6.17, 9.04], [-0.46, 2.19, 9.19], [-1.44, 4.14, 9.13], [1.44, 8.33, 9.21], [6.37, 6.11, 9.31], [3.9, 2.1, 9.55], [1.64, 1.95, 9.51], [6.57, 0.08, 9.57], [-1.29, 7.15, 10.87], [6.37, 3.15, 10.92], [3.95, 5.44, 10.89], [-0.45, 5.08, 11.01], [1.68, 5.51, 11.1], [7.56, 1.33, 11.08], [1.97, 3.37, 11.17], [0.81, 7.6, 11.26], [0.82, 0.75, 11.27], [4.25, 3.29, 11.32], [3.79, 8.36, 12.59], [7.19, 4.32, 12.67], [-2.25, 6.5, 12.68], [3.66, 1.77, 12.83], [4.43, 6.27, 12.91], [1.48, 2.09, 12.91], [-0.7, 2.41, 13.0], [2.25, 6.04, 13.15], [1.67, 8.22, 13.15], [5.08, 4.18, 13.23], [7.59, 0.91, 14.48], [2.12, 3.41, 14.56], [-0.83, 4.95, 14.57], [0.97, 0.82, 14.64], [-1.67, 7.04, 14.72], [4.24, 2.86, 14.72], [0.45, 7.46, 14.8], [4.94, 7.13, 14.88], [5.46, 1.05, 14.89], [1.28, 5.36, 14.96], [5.21, 4.09, 16.21], [1.28, 2.23, 16.29], [7.9, 2.05, 16.3], [2.51, 6.41, 16.45], [4.43, -0.0, 16.53], [-1.48, 4.18, 16.53], [3.4, 1.95, 16.62], [-1.98, 6.31, 16.77], [4.63, 6.13, 16.77], [0.7, 4.27, 16.85], [4.63, 3.0, 18.1], [0.45, 7.31, 18.18], [0.97, 1.23, 18.19], [5.46, 0.9, 18.26], [7.59, 1.32, 18.34], [1.67, 5.5, 18.34], [4.94, 7.54, 18.42], [6.74, 3.41, 18.5], [3.79, 4.95, 18.51], [-1.67, 7.45, 18.58], [0.85, 4.2, 19.89], [4.23, 0.14, 19.94], [3.7, 2.34, 19.99], [6.6, 5.97, 20.11], [1.49, 2.09, 20.18], [4.42, 6.25, 20.17], [2.27, 6.6, 20.29], [8.15, 1.81, 20.39], [-1.27, 4.06, 20.36], [-0.86, 8.32, 20.44], [1.66, 5.13, 21.83], [5.03, 7.56, 22.07], [5.05, 0.77, 21.91], [4.0, 4.99, 21.98], [4.23, 2.84, 22.08], [-1.67, 7.03, 22.02], [6.29, 3.31, 21.87], [2.08, 3.02, 22.13], [-0.5, 5.23, 22.25], [7.17, 1.23, 22.2], [2.29, 0.13, 23.07], [4.3, 6.29, 23.63], [2.2, 6.46, 23.48], [-0.33, 2.38, 23.28], [7.25, 3.93, 23.72], [1.3, 8.32, 23.72], [6.41, 6.11, 24.24], [3.57, 2.12, 24.48], [1.56, 1.91, 23.85], [6.19, 1.95, 24.29], [4.77, 7.41, 42.84], [3.29, 6.55, 43.1], [3.29, 5.54, 41.55], [7.72, 0.3, 41.49], [4.76, 7.62, 39.92], [3.29, 6.55, 39.95], [3.29, 5.54, 38.38], [7.72, 0.28, 38.38], [4.76, 7.63, 36.82], [3.28, 6.55, 36.82], [3.28, 5.54, 35.26], [7.72, 0.28, 35.26], [4.76, 7.63, 33.7], [3.28, 6.55, 33.7], [3.28, 5.54, 32.14], [7.72, 0.28, 32.14], [4.76, 7.63, 30.58], [3.28, 6.55, 30.6], [3.28, 5.51, 29.07], [7.7, 0.26, 29.0], [4.73, 7.59, 27.42], [3.25, 6.52, 27.52], [3.23, 5.27, 26.21], [7.68, 0.15, 25.81], [7.72, 3.23, 42.84], [6.24, 2.37, 43.1], [6.24, 1.36, 41.55], [-1.15, 4.48, 41.49], [-1.15, 3.44, 39.92], [6.24, 2.37, 39.95], [6.24, 1.36, 38.38], [-1.15, 4.46, 38.38], [-1.15, 3.45, 36.82], [6.24, 2.37, 36.82], [6.24, 1.36, 35.26], [-1.15, 4.46, 35.26], [-1.15, 3.45, 33.7], [6.24, 2.37, 33.7], [6.24, 1.36, 32.14], [-1.15, 4.46, 32.14], [-1.16, 3.45, 30.58], [6.24, 2.37, 30.56], [6.23, 1.36, 28.98], [-1.16, 4.46, 29.03], [-1.18, 3.44, 27.46], [6.23, 2.37, 27.37], [6.25, 1.25, 25.78], [-1.17, 4.47, 25.94], [-1.14, 7.41, 42.84], [6.24, 6.55, 43.1], [6.24, 5.54, 41.55], [1.81, 0.3, 41.49], [-1.15, 7.62, 39.92], [6.24, 6.55, 39.95], [6.24, 5.54, 38.38], [1.81, 0.28, 38.38], [-1.15, 7.63, 36.82], [6.24, 6.55, 36.82], [6.24, 5.54, 35.26], [1.81, 0.28, 35.26], [-1.15, 7.63, 33.7], [6.24, 6.55, 33.7], [6.24, 5.54, 32.14], [1.81, 0.28, 32.14], [-1.15, 7.63, 30.58], [6.24, 6.56, 30.58], [6.25, 5.56, 29.0], [1.82, 0.3, 29.03], [-1.12, 7.68, 27.42], [6.27, 6.61, 27.43], [6.28, 5.6, 25.86], [1.86, 0.44, 25.95], [1.81, 3.23, 42.84], [0.33, 2.37, 43.1], [0.33, 1.36, 41.55], [1.81, 4.48, 41.49], [1.81, 3.44, 39.92], [0.33, 2.37, 39.95], [0.33, 1.36, 38.38], [1.81, 4.46, 38.38], [1.81, 3.45, 36.82], [0.33, 2.37, 36.82], [0.33, 1.36, 35.26], [1.81, 4.46, 35.26], [1.81, 3.45, 33.7], [0.33, 2.37, 33.7], [0.33, 1.36, 32.14], [1.81, 4.46, 32.14], [1.8, 3.44, 30.59], [0.32, 2.37, 30.6], [0.32, 1.33, 29.08], [1.79, 4.44, 29.03], [1.78, 3.39, 27.47], [0.28, 2.36, 27.52], [0.25, 1.05, 26.25], [1.77, 4.34, 25.85], [1.81, 7.41, 42.84], [0.33, 6.55, 43.1], [0.33, 5.54, 41.55], [4.77, 0.3, 41.49], [1.81, 7.62, 39.92], [0.33, 6.55, 39.95], [0.33, 5.54, 38.38], [4.76, 0.28, 38.38], [1.81, 7.63, 36.82], [0.33, 6.55, 36.82], [0.33, 5.54, 35.26], [4.76, 0.28, 35.26], [1.81, 7.63, 33.7], [0.33, 6.55, 33.7], [0.33, 5.54, 32.14], [4.76, 0.28, 32.14], [1.81, 7.63, 30.58], [0.33, 6.56, 30.59], [0.32, 5.53, 29.06], [4.76, 0.28, 29.03], [1.81, 7.64, 27.46], [0.33, 6.57, 27.49], [0.34, 5.3, 26.2], [4.77, 0.24, 25.97], [4.77, 3.23, 42.84], [3.29, 2.37, 43.1], [3.29, 1.36, 41.55], [4.77, 4.48, 41.49], [4.76, 3.44, 39.92], [3.29, 2.37, 39.95], [3.29, 1.36, 38.38], [4.76, 4.46, 38.38], [4.76, 3.45, 36.82], [3.28, 2.37, 36.82], [3.28, 1.36, 35.26], [4.76, 4.46, 35.26], [4.76, 3.45, 33.7], [3.28, 2.37, 33.7], [3.28, 1.36, 32.14], [4.76, 4.46, 32.14], [4.77, 3.45, 30.57], [3.29, 2.38, 30.59], [3.3, 1.38, 29.03], [4.78, 4.48, 29.0], [4.8, 3.51, 27.37], [3.32, 2.44, 27.49], [3.4, 1.39, 25.99], [4.78, 4.6, 25.79]], "relaxed_positions_A": [[1.67, 4.94, 7.37], [5.23, 7.74, 7.3], [4.97, 0.75, 7.3], [3.8, 4.96, 7.38], [4.21, 2.81, 7.56], [-1.71, 7.02, 7.58], [6.28, 3.16, 7.69], [1.95, 2.93, 7.64], [-0.44, 5.33, 7.47], [7.05, 1.13, 7.74], [-0.74, 8.27, 8.91], [4.24, 6.38, 8.88], [1.95, 6.17, 9.04], [-0.46, 2.19, 9.19], [-1.44, 4.14, 9.13], [1.44, 8.33, 9.21], [6.37, 6.11, 9.31], [3.9, 2.1, 9.55], [1.64, 1.95, 9.51], [6.57, 0.08, 9.57], [-1.29, 7.15, 10.87], [6.37, 3.15, 10.92], [3.95, 5.44, 10.89], [-0.45, 5.08, 11.01], [1.68, 5.51, 11.1], [7.56, 1.33, 11.08], [1.97, 3.37, 11.17], [0.81, 7.6, 11.26], [0.82, 0.75, 11.27], [4.25, 3.29, 11.32], [3.79, 8.36, 12.59], [7.19, 4.32, 12.67], [-2.25, 6.5, 12.68], [3.66, 1.77, 12.83], [4.43, 6.27, 12.91], [1.48, 2.09, 12.91], [-0.7, 2.41, 13.0], [2.25, 6.04, 13.15], [1.67, 8.22, 13.15], [5.08, 4.18, 13.23], [7.59, 0.91, 14.48], [2.12, 3.41, 14.56], [-0.83, 4.95, 14.57], [0.97, 0.82, 14.64], [-1.67, 7.04, 14.72], [4.24, 2.86, 14.72], [0.45, 7.46, 14.8], [4.94, 7.13, 14.88], [5.46, 1.05, 14.89], [1.28, 5.36, 14.96], [5.21, 4.09, 16.21], [1.28, 2.23, 16.29], [7.9, 2.05, 16.3], [2.51, 6.41, 16.45], [4.43, 0.0, 16.53], [-1.48, 4.18, 16.53], [3.4, 1.95, 16.62], [-1.98, 6.31, 16.77], [4.63, 6.13, 16.77], [0.7, 4.27, 16.85], [4.63, 3.0, 18.1], [0.45, 7.31, 18.18], [0.97, 1.23, 18.19], [5.46, 0.9, 18.26], [7.59, 1.32, 18.34], [1.67, 5.5, 18.34], [4.94, 7.54, 18.42], [6.74, 3.41, 18.5], [3.79, 4.95, 18.51], [-1.67, 7.45, 18.58], [0.87, 4.18, 19.85], [4.22, 0.13, 19.92], [3.7, 2.31, 19.95], [6.61, 5.96, 20.09], [1.51, 2.09, 20.13], [4.43, 6.26, 20.15], [2.26, 6.58, 20.25], [8.18, 1.83, 20.36], [-1.25, 4.05, 20.35], [-0.88, 8.33, 20.4], [1.7, 5.09, 21.79], [5.06, 7.54, 21.99], [5.11, 0.78, 21.82], [4.0, 4.95, 21.87], [4.26, 2.82, 22.05], [-1.64, 6.96, 22.0], [6.33, 3.3, 21.85], [2.1, 2.97, 22.05], [-0.45, 5.17, 22.19], [7.2, 1.22, 22.15], [2.46, -0.02, 22.97], [4.35, 6.21, 23.52], [2.27, 6.43, 23.42], [-0.29, 2.3, 23.28], [7.32, 3.88, 23.68], [1.43, 8.31, 23.67], [6.44, 6.11, 24.1], [3.54, 2.11, 24.35], [1.61, 1.72, 23.69], [6.17, 1.93, 24.18], [4.74, 7.48, 42.78], [3.26, 6.61, 43.05], [3.26, 5.61, 41.49], [7.69, 0.37, 41.44], [4.73, 7.69, 39.87], [3.26, 6.61, 39.89], [3.25, 5.61, 38.33], [7.69, 0.35, 38.32], [4.73, 7.69, 36.77], [3.25, 6.62, 36.77], [3.25, 5.6, 35.21], [7.69, 0.35, 35.21], [4.73, 7.69, 33.65], [3.25, 6.62, 33.65], [3.25, 5.6, 32.09], [7.69, 0.35, 32.09], [4.72, 7.7, 30.52], [3.25, 6.62, 30.54], [3.24, 5.58, 29.01], [7.67, 0.34, 28.95], [4.71, 7.66, 27.36], [3.22, 6.59, 27.46], [3.18, 5.38, 26.12], [7.66, 0.21, 25.76], [7.69, 3.3, 42.78], [6.21, 2.43, 43.05], [6.21, 1.43, 41.49], [-1.18, 4.55, 41.44], [-1.18, 3.51, 39.87], [6.21, 2.43, 39.89], [6.21, 1.43, 38.33], [-1.18, 4.53, 38.32], [-1.18, 3.51, 36.77], [6.21, 2.44, 36.77], [6.21, 1.42, 35.21], [-1.18, 4.53, 35.21], [-1.18, 3.51, 33.65], [6.21, 2.44, 33.65], [6.21, 1.42, 32.09], [-1.18, 4.53, 32.09], [-1.19, 3.51, 30.53], [6.21, 2.44, 30.51], [6.2, 1.44, 28.92], [-1.19, 4.53, 28.97], [-1.21, 3.51, 27.4], [6.2, 2.45, 27.28], [6.21, 1.3, 25.73], [-1.19, 4.53, 25.87], [-1.18, 7.48, 42.78], [6.21, 6.61, 43.05], [6.21, 5.61, 41.49], [1.78, 0.37, 41.44], [-1.18, 7.69, 39.87], [6.21, 6.61, 39.89], [6.21, 5.61, 38.33], [1.78, 0.35, 38.32], [-1.18, 7.69, 36.77], [6.21, 6.62, 36.77], [6.21, 5.6, 35.21], [1.78, 0.35, 35.21], [-1.18, 7.69, 33.65], [6.21, 6.62, 33.65], [6.21, 5.6, 32.09], [1.78, 0.35, 32.09], [-1.18, 7.7, 30.52], [6.21, 6.63, 30.51], [6.22, 5.63, 28.94], [1.78, 0.37, 28.96], [-1.17, 7.74, 27.35], [6.23, 6.66, 27.35], [6.26, 5.65, 25.77], [1.8, 0.47, 25.84], [1.78, 3.3, 42.78], [0.3, 2.43, 43.05], [0.3, 1.43, 41.49], [1.78, 4.55, 41.44], [1.78, 3.51, 39.87], [0.3, 2.43, 39.89], [0.3, 1.43, 38.33], [1.78, 4.53, 38.32], [1.78, 3.51, 36.77], [0.3, 2.44, 36.77], [0.3, 1.42, 35.21], [1.78, 4.53, 35.21], [1.78, 3.51, 33.65], [0.3, 2.44, 33.65], [0.3, 1.42, 32.09], [1.78, 4.53, 32.09], [1.77, 3.51, 30.53], [0.29, 2.44, 30.54], [0.28, 1.4, 29.01], [1.76, 4.51, 28.97], [1.75, 3.47, 27.4], [0.25, 2.43, 27.45], [0.22, 1.15, 26.16], [1.73, 4.43, 25.8], [1.78, 7.48, 42.78], [0.3, 6.61, 43.05], [0.3, 5.61, 41.49], [4.73, 0.37, 41.44], [1.78, 7.69, 39.87], [0.3, 6.61, 39.89], [0.3, 5.61, 38.33], [4.73, 0.35, 38.32], [1.78, 7.69, 36.77], [0.3, 6.62, 36.77], [0.3, 5.6, 35.21], [4.73, 0.35, 35.21], [1.78, 7.69, 33.65], [0.3, 6.62, 33.65], [0.3, 5.6, 32.09], [4.73, 0.35, 32.09], [1.77, 7.7, 30.53], [0.3, 6.63, 30.54], [0.29, 5.59, 29.0], [4.73, 0.36, 28.98], [1.78, 7.7, 27.42], [0.29, 6.64, 27.43], [0.3, 5.39, 26.13], [4.74, 0.29, 25.92], [4.74, 3.3, 42.78], [3.26, 2.43, 43.05], [3.26, 1.43, 41.49], [4.73, 4.55, 41.44], [4.73, 3.51, 39.87], [3.26, 2.43, 39.89], [3.25, 1.43, 38.33], [4.73, 4.53, 38.32], [4.73, 3.51, 36.77], [3.25, 2.44, 36.77], [3.25, 1.42, 35.21], [4.73, 4.53, 35.21], [4.73, 3.51, 33.65], [3.25, 2.44, 33.65], [3.25, 1.42, 32.09], [4.73, 4.53, 32.09], [4.74, 3.52, 30.51], [3.26, 2.45, 30.53], [3.27, 1.45, 28.96], [4.75, 4.54, 28.93], [4.75, 3.58, 27.3], [3.28, 2.5, 27.39], [3.36, 1.43, 25.9], [4.73, 4.68, 25.66]], "largest_force_eV_per_A": 0.047}, "notes_on_the_results": {"known_limit": "Where our DFT code holds a lanthanide's 4f shell in the core, it uses pslibrary's PAW files with an added f projector. That projector was set by agreement with VASP, so a repeat in VASP isn't wholly independent. Our DFT code often warns that a k-mesh, which is shifted off Γ, lacks the crystal's symmetry. For 107 bulk crystals with that warning, the HSE06 gaps were within 0.1 eV of VASP's. Its effect on the slabs is untested. ", "warnings": ["The joined cell has rearranged, moving an atom of O in Lu₂O₃ by 1.9 Å, and another search could end elsewhere."]}, "run_times": ["structure search with the learned potential PET-MAD and D3 (244 atoms): 998 s on 16 vCPUs (AMD EPYC).", "r²SCAN+rVV10 potentials and edges of a bulk crystal in our DFT code (40 atoms): 13 s on 16 vCPUs (AMD EPYC).", "HSE06 band edges of a bulk crystal in our DFT code (40 atoms): 102 s on 60 vCPUs (AMD EPYC).", "r²SCAN+rVV10 potentials and edges of a bulk crystal in our DFT code (2 atoms): 6 s on 16 vCPUs (Intel Xeon).", "HSE06 band edges of a bulk crystal in our DFT code (2 atoms): 8 s on 16 vCPUs (Intel Xeon).", "r²SCAN+rVV10 relaxation of a slab in our DFT code, 4 runs (100 to 244 atoms): 158 to 2,387 s each on 16 vCPUs (AMD EPYC, Intel Xeon).", "r²SCAN+rVV10 single point of a slab in our DFT code, 4 runs (100 to 244 atoms): 184 to 3,632 s each on 16 vCPUs (AMD EPYC, Intel Xeon).", "r²SCAN+rVV10 relaxation of a slab in our DFT code (144 atoms): 94 s on 16 vCPUs (AMD EPYC).", "r²SCAN+rVV10 single point of a slab in our DFT code (144 atoms): 156 s on 16 vCPUs (Intel Xeon)."]}